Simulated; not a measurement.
{"reaction": "ZrF4 + BCl3 → ZrClF3 + BCl2F", "what": "Exchange of ligands in the gas: F on Zr changes places with Cl on the B of BCl3.", "about": "One reaction of two uncharged molecules in the gas. The first is a precursor for atomic layer or chemical vapour deposition, a fragment of one or the product of its earlier exchanges, and the other a co-reactant, etchant, by-product or radical that it may meet. Such reactions run where doses overlap, and are only analogues of those on a surface. The reaction was listed by rule, so the same pair may react faster in another way, and its molecules may never have been made. Each is taken as a monomer, though some, such as BH3 and many of Al's, dimerise. Formulas show which atoms are joined, and no multiple bonds.", "method": {"program": "PySCF 2.15.1, in Gaussian basis sets with density fitting. Elements beyond Kr have scalar-relativistic core potentials, and lighter ones no relativity.", "search": "The learned potential OrbMol-v2 searched each molecule's shapes, conformers and spins. It sought the path from random guesses with the bonds half made, and by drawing the free molecules together, and followed each saddle down on both sides. Isomers of one complex are taken to interconvert freely.", "structures": "The lowest few forms of each molecule and the lowest path's saddles were relaxed in ωB97X-D3(BJ), in def2-TZVP with def2-SVP on C and H. So were that path's intermediates, and the reactants' complex and the deepest one where the potential binds them by over 34 kJ/mol, in one whole spin. That functional also gave the harmonic vibrations (by finite differences), the dipoles, the Mayer bond orders and the Hirshfeld charges, whose free atoms are spherical, spin-restricted Hartree–Fock ones.", "energies": "Single points on those structures in def2-TZVPD, with no counterpoise correction. ωB97M-V is the main method, and each molecule has the spin that is lowest in it. Open shells are unrestricted, and so is a singlet saddle, pair's complex or molecule with a partly filled d shell, where ωB97X-D3(BJ) finds that lower. Those states were tested for stability only in that functional, from which the others start. The d⁰ molecules of Cr, Ru and Os were tested too, unless a doubt says otherwise, but are taken as open shells only where all four functionals prefer that by 8 kJ/mol or more, since exact exchange favours it. Other singlet molecules are restricted and untested. r²SCAN has no exact exchange, and usually puts barriers too low. Spin–orbit coupling is left out, but for the levels of free O, OH and halogen atoms, which are from separate first-order PBE0 runs in our DFT code.", "CCSD(T)": "On restricted Hartree–Fock orbitals with a frozen core, in def2-TZVPP, plus MP2's change on going to def2-QZVPP. It isn't extrapolated to a complete basis. Transition metals' outer s and p shells, and the d shells of Ga to Br and In to I, are correlated in these valence bases with no counterpoise correction, which overbinds their saddles and complexes (by up to 26 kJ/mol, or 39%, in a few tests in MP2).", "thermal_terms": "Ideal gases at 1 bar, of rigid rotors with unscaled harmonic vibrations, each in one conformer. The entropy of modes under about 100 cm⁻¹ is damped by Grimme's formula. All the methods share these terms.", "rates": "Transition-state theory from the free reactants over each saddle, with Eckart's tunnelling. That is in series with their meeting, as hard spheres 5 Å across, and with the products' parting, by detailed balance with such a meeting (or for a single product, with its falling apart at kT/h). They're forward rates, in the limit of high pressure, with any complex in a steady state. An error of 10 kJ/mol changes one eightfold at 300 °C. The shared entropies' error can be tenfold too, and isn't in the spread."}, "known_errors": ["Against measurements on small molecules, ωB97M-V missed three of our five marks. Its reaction enthalpies are off by 7 kJ/mol on average (8%) in 27 cases with no transition metal, which passed, and by 20 (24%) in 14 with one, which missed. Its 16 rates of abstraction are off threefold on average, which passed. Its 12 other rates are off twentyfold, and their changes between like cases by 106%, which missed. The worst are its only two of transition metals: Ti(NMe2)4 with NH3 is ten million times too slow, for no known reason, and Fe(CO)4 with H2, which changes spin, 20,000 times too fast. Its 20 activation energies are off by 7 kJ/mol (42%), which missed. In that order CCSD(T), which lacks that Ti case, is off by 6%, 16%, elevenfold, eightfold and 21%. Four more cases have no calculated rate. Nearly all the rates are of silanes and germanes, and none is of Mo, W, Ru, Rh or Ir, nor of an exchange between centres, a silylation, an addition to an oxo or a transfer of O.", "In 47 random cases with a rate, most of them small, a separate search from other random starts gave one over ten times higher in 1 (2%), by 300,000 times, and over ten times lower in 2.", "DFT refines only the potential's lowest saddle for a stage, unless that fails. "], "molecules": {"ZrF4": {"spin": "singlet", "reacting_bonds": ["Zr–F 1.90 Å, order 0.92"], "charges_e": ["Zr +1.06"], "dipole_D": 0.01, "symmetry_number": 12}, "BCl3": {"spin": "singlet", "reacting_bonds": ["B–Cl 1.74 Å, order 1.33"], "charges_e": ["B +0.16"], "dipole_D": 0.0, "symmetry_number": 6}, "ZrClF3": {"spin": "singlet", "reacting_bonds": ["Zr–Cl 2.34 Å, order 1.04"], "charges_e": ["Zr +0.96"], "dipole_D": 0.17, "symmetry_number": 3}, "BCl2F": {"spin": "singlet", "reacting_bonds": ["B–F 1.32 Å, order 1.27"], "charges_e": ["B +0.25"], "dipole_D": 0.28, "symmetry_number": 2}}, "reaction_enthalpy_at_298_K_kJ_mol": {"ωB97M-V": -37.6, "PW6B95-D3(BJ)": -39.6, "PBE0-D3(BJ)": -36.6, "r²SCAN-D4": -38.3, "CCSD(T)": -38.5, "range": "3.0 kJ/mol, 8% of their mean size", "signs": "agree"}, "of_which_zero_point_kJ_mol": 2.0, "reaction_entropy_at_298_K_J_mol_K": 20.5, "ωB97M-V_reaction_free_energy_at_1_bar_kJ_mol": {"100 °C": -45.1, "200 °C": -47.0, "300 °C": -48.8, "400 °C": -50.5}, "paths": [{"whole_spin": "singlet", "tries": 192, "path": "The lowest found. A lower one may exist.", "stages": [{"saddle_between": "the reactants' complex and an intermediate with both the old and the new bonds, by descents in DFT", "imaginary_mode_cm-1": "165i", "enthalpy_over_the_free_reactants_at_298_K_kJ_mol": {"ωB97M-V": -12.7, "PW6B95-D3(BJ)": -7.5, "PBE0-D3(BJ)": -6.2, "r²SCAN-D4": -10.9, "CCSD(T)": -11.3, "range": "6.5 kJ/mol, 67% of their mean size", "signs": "agree"}, "of_which_zero_point_kJ_mol": 1.1, "entropy_at_298_K_J_mol_K": -145.2, "parting": ["Zr–F 1.97 Å, order 0.68", "B–Cl 1.82 Å, order 1.03"], "forming": ["Zr–Cl 2.81 Å, order 0.29", "B–F 2.08 Å, order 0.22"], "charge_on_the_first_reactants_atoms_e": -0.08, "structure_Å": "Zr 0.00 0.00 0.00; F 1.27 0.56 1.29; F -0.85 1.40 -1.09; F -1.08 -1.43 0.61; F 1.07 -0.81 -1.33; Cl -1.78 1.54 1.55; B -2.11 2.57 0.09; Cl -3.60 2.30 -0.75; Cl -1.25 4.08 -0.02"}, {"saddle_between": "an intermediate with both the old and the new bonds and the products' complex, by descents in DFT", "imaginary_mode_cm-1": "77i", "enthalpy_over_the_free_reactants_at_298_K_kJ_mol": {"ωB97M-V": -41.8, "PW6B95-D3(BJ)": -37.8, "PBE0-D3(BJ)": -37.4, "r²SCAN-D4": -41.7, "CCSD(T)": -41.9, "range": "4.5 kJ/mol, 11% of their mean size", "signs": "agree"}, "of_which_zero_point_kJ_mol": 2.8, "entropy_at_298_K_J_mol_K": -155.9, "parting": ["Zr–F 2.28 Å, order 0.24", "B–Cl 2.16 Å, order 0.54"], "forming": ["Zr–Cl 2.48 Å, order 0.71", "B–F 1.43 Å, order 0.84"], "charge_on_the_first_reactants_atoms_e": 0.06, "structure_Å": "Zr 0.00 0.00 0.00; F -0.98 -1.60 -0.21; F -0.35 -0.23 2.24; F 0.02 0.71 -1.75; F 1.83 -0.31 0.36; Cl 0.09 1.86 3.84; B -0.98 0.91 2.82; Cl -2.65 0.61 3.31; Cl -1.11 2.00 0.95"}], "lowest_complexes_found": [{"what": "an intermediate with both the old and the new bonds", "enthalpy_over_the_free_reactants_at_298_K_kJ_mol": {"ωB97M-V": -50.5, "PW6B95-D3(BJ)": -48.3, "PBE0-D3(BJ)": -43.0, "r²SCAN-D4": -47.2, "range": "7.5 kJ/mol, 16% of their mean size", "signs": "agree"}, "entropy_at_298_K_J_mol_K": -156.3, "parting": ["Zr–F 2.33 Å, order 0.21", "B–Cl 1.90 Å, order 0.91"], "forming": ["Zr–Cl 2.69 Å, order 0.44", "B–F 1.43 Å, order 0.91"], "other_bonds_between_the_two": ["Zr–Cl 2.69 Å, order 0.44"], "charge_on_the_first_reactants_atoms_e": -0.04}]}], "rates": {"°C": [100, 200, 300, 400], "log10_rate_constant_cm3_per_molecule_and_s": {"ωB97M-V": [-12.3, -12.6, -12.8, -12.9], "PW6B95-D3(BJ)": [-13.1, -13.2, -13.2, -13.3], "PBE0-D3(BJ)": [-13.2, -13.3, -13.4, -13.4], "r²SCAN-D4": [-12.6, -12.8, -12.9, -13.0], "CCSD(T)": [-12.5, -12.8, -12.9, -13.0], "range": [0.9, 0.7, 0.6, 0.5]}, "ωB97M-V_log10_chance_per_collision": [-2.8, -3.1, -3.3, -3.4], "ωB97M-V_limited_at_300_°C_by": "a saddle", "ωB97M-V_tunnelling_factor_at_the_highest_saddle": [1.0, 1.0, 1.0, 1.0]}, "doubts": ["Some of these results are doubtful; see the notes after them."], "notes_on_the_results": {"doubts": ["Its highest saddle lies below the free reactants in electronic energy, where transition-state theory overstates the rate. No barrier was sought on the way into the complex before it."]}, "run_times": ["search over shapes, conformers and spins, with the learned potential OrbMol-v2, 4 runs (4 to 5 atoms): 11 to 18 s each on 4 vCPUs (AMD EPYC).", "ωB97X-D3(BJ) relaxations and vibrations, and single points in four functionals, in PySCF, 2 runs (5 atoms): 78 to 95 s each on 8 vCPUs (AMD EPYC).", "ωB97X-D3(BJ) relaxations and vibrations, and single points in four functionals, in PySCF, 2 runs (4 atoms): 60 to 66 s each on 4 vCPUs (AMD EPYC).", "search for a reaction's path, with the learned potential OrbMol-v2, 2 runs (9 atoms): 140 to 343 s each on 16 vCPUs (AMD EPYC).", "ωB97X-D3(BJ) saddle search and vibrations, and single points in four functionals, in PySCF, 2 runs (9 atoms): 1,278 to 1,600 s each on 16 vCPUs (AMD EPYC).", "ωB97X-D3(BJ) relaxation of a complex, its vibrations, and single points in four functionals, in PySCF (9 atoms): 536 s on 16 vCPUs (AMD EPYC).", "CCSD(T) in a triple-zeta basis, and MP2 in that and a quadruple-zeta one, in PySCF, 2 runs (9 atoms): 2,458 to 2,964 s each on 16 vCPUs (AMD EPYC, Intel Xeon).", "CCSD(T) in a triple-zeta basis, and MP2 in that and a quadruple-zeta one, in PySCF, 2 runs (5 atoms): 151 to 240 s each on 8 vCPUs (AMD EPYC, Intel Xeon).", "CCSD(T) in a triple-zeta basis, and MP2 in that and a quadruple-zeta one, in PySCF, 2 runs (4 atoms): 59 to 63 s each on 4 vCPUs (AMD EPYC)."]}